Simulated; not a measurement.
{"film": "amorphous In–Ga–Zn oxide (In:Ga:Zn = 2:1:2)", "defect": "an oxygen vacancy", "series": "Oxygen vacancies in amorphous In–Ga–Zn oxide (In:Ga:Zn = 2:1:2), from site to site", "method": "Plane-wave PAW DFT in our DFT code, at the one k-point (¼, ¼, ¼) and at the film's own fixed lattice. r²SCAN found the structures, with the middle of a smooth cutoff at 330 eV in the searches and then at 540 eV. HSE06, DD-PBE0 and HISS are single points at those structures, at 510 eV. DD-PBE0 has 1/ε∞ = 0.265 of exact exchange, by the film's calculated ε∞, and HISS is a double range-separated hybrid. An even number of electrons was relaxed without spin, and then tested for a lower magnetic state in r²SCAN, but in the hybrids only at saddles with a narrow gap. \"HSE06, relaxed\" is no single point, but has each structure converged again in HSE06. At each charge DFT relaxed starting structures about the site, and for a full shell that stayed there a learned potential proposed more. The lowest form at the site was taken, which needn't be the lowest in the cell. Where hops were searched, it then settled, step by step, into any lower minimum that it reaches with its electrons kept, either over less than 0.2 eV or, if that minimum is no hop away, by a way no higher than its lowest hop. Values are for the settled form unless they say otherwise. A vacancy lies at that O site of the perfect film which is left over when all O are matched to those by the least movement, so it can move while trapped electrons stay on some of the same metals. An ionised one often settles at another site, and its main level then includes that move. Annealing, which wasn't done, would let an ionised one find lower sites and the glass close up further about it, and so raise its levels. A hop moves an O or H by over 1.5 Å to another site, or changes what an H is bonded to. It keeps any trapped electrons at every minimum and saddle on its way, and in r²SCAN has a barrier back of at least 0.15 eV. Its barrier is r²SCAN's highest saddle over the start, with no zero-point energy or correction for images. Where it has several, those within 0.1 eV of that one were tested too, and some lower ones, as where its prefactor is large. Its rate adds the waiting time over any of them that lengthens the wait by a quarter or more in some method. An untested one may still be the slowest. A rate is along that one way, and counts no time in any minimum but the start. A hop's end may fall further. A single hop may be undone, so these aren't the activation energies of diffusion. Climbing-image nudged elastic bands (NEBs) ran towards the likeliest neighbouring minima. A saddle was sought at each hump, and any that converged was relaxed down both sides, until saddles, or NEBs with no hump, joined the two ends, or a few rounds had run. The lowest hops found are given, with each sort of end in turn. Rates are from harmonic transition-state theory with quantum modes and no thermal expansion, times Skodje and Truhlar's tunnelling factor for a parabolic barrier. A prefactor is one saddle's rate divided by exp(−barrier/kT), so it includes the zero-point energy, which the barrier leaves out. Every method's rate has r²SCAN's prefactor, in which any other mode within 15 cm⁻¹ of zero counts as 15. The modes are the whole cell's, at the lower cutoff. Structures and charges are r²SCAN's. In, Ga and Zn count as bonded to O within 2.65, 2.35 and 2.5 Å, and to H within 2.45, 2.2 and 2.25. A bond to O is broken or made if it passes that by 0.15 Å on both sides. Coordinates are in Å from the O, the vacant site, the H or the middle of two H.", "film's_making": "The film is modelled by 7 cubic, periodic and stoichiometric cells of 161 atoms, with no surface and no hydrogen of their own. A learned potential cooled each from a melt, at 10 K/ps from 1,900 to 700 K, at no pressure. 1 more of this film's cells was dropped for beginning to crystallise. r²SCAN relaxed the cells to zero pressure, though a cube keeps a shear stress of about 1 GPa, and aged them: it put a vacancy (neutral, and +2) or a proton at each O, or a hydride beside each metal atom, relaxed, undid that and relaxed again, and kept any form that was over 0.04 eV lower with no O–O or metal–metal bond. A wider search can still find lower ones. A sputtered or ALD film isn't made so, and its structure may differ.", "known_errors": "At 34 sites r²SCAN's search was repeated with twice the effort and another seed. Of their 50 lowest barriers, 37 stayed within 0.05 eV. The rest moved by a median of 24%, and three several-fold, mostly as the defect began in another form. At the full cutoff and with opposite finite differences, 12 hops' r²SCAN prefactors moved by 0.08 of a decade (root mean square; 20%), but the harmonic approximation itself wasn't tested. Converged again in cells eight times as large, in r²SCAN at the lower cutoff, 61 barriers moved by 0.10 eV (root mean square; 12% of their mean), and most where the defect rearranges the film widely. Nine more had saddles whose filled level lay over r²SCAN's conduction edge or within 0.3 eV of it, and at least four of those ionised. Even with their electrons kept at the defect, the nine fell by 25% on average (17% in HSE06 at those structures), and two by over 75%. At the same structures, 31 r²SCAN barriers differed in VASP by 0.05 eV (root mean square; 6%). Against the RPA at the same structures, 36 barriers of defects with H were on average 12% lower in r²SCAN, and 7 to 8% in HSE06 and DD-PBE0, while HISS's scattered by 12%. For 24 of bare vacancies, the root mean square difference was 5% in HSE06 and DD-PBE0, 10% in r²SCAN and 14% in HISS. ", "lab_check": "We found no measured barrier or rate that is known to be this defect's, so these values are unchecked. Models of films' anneals and transistors' drift that were built on like calculations have missed their tests against measurements.", "cell": {"atoms": "In28 Ga14 Zn28 O91", "side_Å": 12.71, "film's_density_g/cm³": 6.03}, "site": "cell 2, site 93 (In2GaZn), an O that was chosen at random, apart from its cell's others", "charges": [{"charge": "+2", "start": {"vacant_O_site_in_the_perfect_film": {"its_metals_(and_how_many_O_each_has)": "Zn at 1.88 Å (4 O), Ga at 2.07 Å (5 O), In at 2.16 Å (6 O), In at 2.34 Å (6 O)", "Bader_charge_e": -1.3, "electron's_potential_energy_over_the_mean_at_O_eV": -0.06}}, "search": "12 relaxations at neighbouring places, 30 NEBs and 27 saddles", "hops": [{"hop": "the vacancy moves", "saddles_on_the_way": 3, "at_the_highest": "a rearrangement on the way", "film's_change": {"furthest_move": "O by 2.78 Å", "move_over_0.5_Å": "14 O, 1 Ga, 1 In and 2 Zn", "bonds_broken": "2 In–O, 3 Ga–O and 7 Zn–O", "bonds_made": "2 In–O, 3 Ga–O and 7 Zn–O"}, "saddle": {"its_unstable_mode_moves_most": "O", "moving_O's_metals": "Ga at 1.83 Å (4 O), Zn at 1.99 Å (4 O), In at 2.21 Å (5 O)", "atoms_within_3.5_Å_of_the_moving_O_xyz": "O 0.00 0.00 0.00; Ga 1.52 0.97 0.33; Zn 0.27 -1.42 -1.37; In -1.77 0.38 1.27; Zn 1.42 -1.94 1.20; Zn -0.36 1.49 -2.30; O -0.25 1.11 2.55; O -0.95 -0.40 -2.63; O 0.32 -2.95 -0.14; O 2.62 0.02 1.47; O 2.50 1.18 -1.24; O -2.97 -0.60 -0.21; O 1.41 2.77 0.79; O 2.73 -1.86 -0.28", "imaginary_wavenumber_cm⁻¹": 114}, "end": {"metals_about_the_emptied_site": "InGaZn"}, "end_over_the_start_eV": {"r²SCAN": -0.62, "HSE06": -0.32, "DD-PBE0": -0.29, "HISS": -0.01, "HSE06, relaxed": -0.34}, "barrier_eV": {"r²SCAN": 0.4, "HSE06": 0.53, "DD-PBE0": 0.55, "HISS": 0.69, "HSE06, relaxed": 0.53}, "barrier's_range_across_methods": {"eV": 0.29, "percent_of_their_mean": 53}, "zero-point_change_eV": -0.06, "other_saddles_that_slow_it": [{"over_r²SCAN's_highest_eV": {"r²SCAN": -0.05, "HSE06": 0.09, "DD-PBE0": 0.1, "HISS": 0.26}, "imaginary_wavenumber_cm⁻¹": 114, "zero-point_change_eV": -0.12, "prefactor_THz": {"100 °C": 2200.0, "250 °C": 1400.0, "400 °C": 1200.0}}], "rates": {"100 °C": {"prefactor_THz": 260.0, "log10_of_the_rate_per_second": {"r²SCAN": 9.0, "HSE06": 6.8, "DD-PBE0": 6.4, "HISS": 2.6, "HSE06, relaxed": 6.8}, "range_in_decades": 6.4}, "250 °C": {"prefactor_THz": 210.0, "log10_of_the_rate_per_second": {"r²SCAN": 10.5, "HSE06": 8.9, "DD-PBE0": 8.6, "HISS": 6.1, "HSE06, relaxed": 8.9}, "range_in_decades": 4.4}, "400 °C": {"prefactor_THz": 190.0, "log10_of_the_rate_per_second": {"r²SCAN": 11.3, "HSE06": 10.1, "DD-PBE0": 9.9, "HISS": 8.0, "HSE06, relaxed": 10.1}, "range_in_decades": 3.3}}, "notes": ["Its rates count the other saddle given too, while the barrier and the prefactor beside them are those of r²SCAN's highest alone. A height over it is from single points at both saddles, as the search left them, with spin tested only at a narrow gap. Relaxed HSE06 takes HSE06's."]}, {"hop": "the vacancy moves", "saddles_on_the_way": 2, "film's_change": {"furthest_move": "O by 2.43 Å", "move_over_0.5_Å": "16 O, 2 In, 2 Ga and 2 Zn", "bonds_broken": "4 In–O, 4 Ga–O and 4 Zn–O", "bonds_made": "4 In–O, 4 Ga–O and 5 Zn–O"}, "saddle": {"its_unstable_mode_moves_most": "O", "moving_O's_metals": "Zn at 1.85 Å (4 O), Zn at 1.98 Å (4 O), In at 2.07 Å (5 O)", "atoms_within_3.5_Å_of_the_moving_O_xyz": "O 0.00 0.00 0.00; Zn 1.51 -0.49 0.97; Zn 0.42 -0.49 -1.88; In -1.54 1.23 0.64; Ga 1.39 2.25 -0.28; O -0.48 2.55 -0.74; O 0.61 -2.35 -1.23; Ga -0.81 -2.74 -0.16; O 2.74 -0.78 -0.59; O -2.09 -1.90 0.77; O 2.47 1.36 0.94; O -3.05 0.70 -0.73; O -0.85 0.59 -3.05; O -0.57 2.48 2.06", "imaginary_wavenumber_cm⁻¹": 124}, "end": {"metals_about_the_emptied_site": "In2Zn"}, "end_over_the_start_eV": {"r²SCAN": -0.81, "HSE06": -0.53, "DD-PBE0": -0.52, "HISS": -0.34, "HSE06, relaxed": -0.54}, "barrier_eV": {"r²SCAN": 0.69, "HSE06": 1.07, "DD-PBE0": 1.1, "HISS": 1.42, "HSE06, relaxed": 1.06}, "barrier's_range_across_methods": {"eV": 0.72, "percent_of_their_mean": 68}, "zero-point_change_eV": -0.12, "rates": {"100 °C": {"prefactor_THz": 840.0, "log10_of_the_rate_per_second": {"r²SCAN": 5.6, "HSE06": 0.5, "DD-PBE0": 0.0, "HISS": -4.2, "HSE06, relaxed": 0.5}, "range_in_decades": 9.8}, "250 °C": {"prefactor_THz": 500.0, "log10_of_the_rate_per_second": {"r²SCAN": 8.0, "HSE06": 4.4, "DD-PBE0": 4.1, "HISS": 1.1, "HSE06, relaxed": 4.4}, "range_in_decades": 7.0}, "400 °C": {"prefactor_THz": 410.0, "log10_of_the_rate_per_second": {"r²SCAN": 9.4, "HSE06": 6.6, "DD-PBE0": 6.4, "HISS": 4.0, "HSE06, relaxed": 6.6}, "range_in_decades": 5.4}}}, {"hop": "the vacancy moves", "saddles_on_the_way": 4, "at_the_highest": "a rearrangement on the way", "film's_change": {"furthest_move": "O by 3.26 Å", "move_over_0.5_Å": "11 O, 2 Ga, 2 Zn and 1 In", "bonds_broken": "2 In–O, 3 Ga–O and 5 Zn–O", "bonds_made": "3 In–O, 4 Ga–O and 6 Zn–O"}, "saddle": {"its_unstable_mode_moves_most": "O", "moving_O's_metals": "Ga at 1.86 Å (4 O), In at 2.10 Å (5 O), In at 2.20 Å (6 O)", "atoms_within_3.5_Å_of_the_moving_O_xyz": "O 0.00 0.00 0.00; Ga -0.61 0.26 -1.74; In 0.94 -1.15 1.48; In -1.30 1.45 1.03; O -1.83 1.36 -1.07; O -0.10 0.13 2.80; O 2.70 -0.81 0.46; O 0.73 0.81 -2.85; Zn 1.81 2.52 -0.65; O -0.59 -2.44 2.03; O -1.06 -1.18 -2.90; In -0.71 -2.88 -1.67; O -2.81 0.25 1.95; O 2.54 2.08 1.07; O -2.65 -2.25 -0.38", "imaginary_wavenumber_cm⁻¹": 66}, "end": {"metals_about_the_emptied_site": "In2Ga"}, "end_over_the_start_eV": {"r²SCAN": -0.1, "HSE06": 0.19, "DD-PBE0": 0.22, "HISS": 0.54, "HSE06, relaxed": 0.17}, "barrier_eV": {"r²SCAN": 0.77, "HSE06": 0.97, "DD-PBE0": 1.0, "HISS": 1.25, "HSE06, relaxed": 0.95}, "barrier's_range_across_methods": {"eV": 0.49, "percent_of_their_mean": 49}, "zero-point_change_eV": -0.11, "rates": {"100 °C": {"prefactor_THz": 1800.0, "log10_of_the_rate_per_second": {"r²SCAN": 4.9, "HSE06": 2.2, "DD-PBE0": 1.8, "HISS": -1.6, "HSE06, relaxed": 2.4}, "range_in_decades": 6.6}, "250 °C": {"prefactor_THz": 1200.0, "log10_of_the_rate_per_second": {"r²SCAN": 7.7, "HSE06": 5.8, "DD-PBE0": 5.5, "HISS": 3.0, "HSE06, relaxed": 5.9}, "range_in_decades": 4.7}, "400 °C": {"prefactor_THz": 1000.0, "log10_of_the_rate_per_second": {"r²SCAN": 9.3, "HSE06": 7.8, "DD-PBE0": 7.6, "HISS": 5.7, "HSE06, relaxed": 7.9}, "range_in_decades": 3.6}}, "notes": ["Its prefactor is unusually large, as the modes are much softer at the saddle. The harmonic rate may be too high, or another of its saddles may limit it."]}]}, {"charge": "0", "start": {"vacant_O_site_in_the_perfect_film": {"its_metals_(and_how_many_O_each_has)": "Zn at 1.88 Å (4 O), Ga at 2.07 Å (5 O), In at 2.16 Å (6 O), In at 2.34 Å (6 O)", "Bader_charge_e": -1.3, "electron's_potential_energy_over_the_mean_at_O_eV": -0.06}, "trapped_electrons": {"of_the_highest_filled_level": "Zn with 2 O has 25% (and gains 0.58 e), In with 5 O has 15% (and gains 0.47 e)", "closest_of_those_metals": "Zn–In at 2.87 Å, against 3.61 in the perfect film"}}, "search": "13 relaxations at neighbouring places, 12 NEBs and 17 saddles", "ionising": "It can give electrons to the conduction band. In r²SCAN the lowest such way found has its top 0.17 eV over the start. That is only an upper bound, and has no rate, since the band lies well over its true edge at this k-point.", "hops": "None with a converged saddle and its electrons trapped all the way was found within about 3.5 eV, which doesn't show that there is none."}], "note_on_the_runs": "A run of rough relaxations has up to four, with the time of all and the steps of the longest.", "run_times": ["rough r²SCAN relaxations of a search, in our DFT code, 7 runs (160 atoms): 48 to 436 s each on 8 vCPUs (AMD EPYC, Intel Xeon).", "rough r²SCAN bands, with their saddles and descents, in our DFT code, 42 runs (160 atoms): 123 to 1,495 s each on 8 vCPUs (AMD EPYC, Intel Xeon).", "r²SCAN saddle search and single point, in our DFT code, 4 runs (160 atoms): 182 to 292 s each on 8 vCPUs (AMD EPYC, Intel Xeon).", "single points in HSE06, DD-PBE0, HISS, with the search for lower states, in our DFT code, 6 runs (160 atoms): 35 to 52 s each on one H200.", "HSE06 saddle search and single point, in our DFT code, 3 runs (160 atoms): 25 to 27 s each on one H200.", "r²SCAN relaxation and single point, in our DFT code, 3 runs (160 atoms): 145 to 244 s each on 8 vCPUs (AMD EPYC, Intel Xeon).", "HSE06 relaxation and single point, in our DFT code, 3 runs (160 atoms): 19 to 26 s each on one H200.", "the whole cell's rough r²SCAN force constants, by finite differences, in our DFT code, 4 runs (160 atoms): 138 to 143 s each on one H200.", "the whole cell's rough r²SCAN force constants, by finite differences, in our DFT code, 3 runs (160 atoms): 180 to 237 s each on one H100.", "single points in r²SCAN, HSE06, DD-PBE0, HISS, with the search for lower states, in our DFT code, 5 runs (160 atoms): 45 to 68 s each on one H100."]}